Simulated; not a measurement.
{"formula": "FrH4I3", "space_group": "C2/m", "property": "effective masses", "method": {"name": "r²SCAN+rVV10 without spin–orbit coupling or phonons, as the bare bands' conductivity masses, averaged over each edge's carriers at 300 K", "program": "The DFT code and BoltzTraP2 26.3.1", "known_error": "In our tests against HSE06 with spin–orbit coupling, r²SCAN's mean masses were 8% off for the electrons of 12 semiconductors and 13% off for the holes of nine, which were mostly too light."}, "notes": ["The layers lie in the bc plane.", "A carrier's mass is the harmonic mean over directions.", "The distance to the next band is the least at one k-point, among the states within 0.1 eV of the edge.", "Spin–orbit coupling on its heavy atoms can change the masses markedly.", "Values are capped at 50 mₑ. A heavier mass is only rough, and the interpolation's noise can make it far too light.", "Coordinates of k are in the reciprocal axes of the conventional cell.", "The remaining notes are on the crystal's structure and ground state.", "Nearly all the compounds of Fr from which the hull is built are copies of like elements' compounds, so a missing competing phase is likelier than usual.", "The gap in r²SCAN+rVV10 is typically 20 to 30% too narrow, by our tests.", "With spin–orbit coupling a gap in r²SCAN+rVV10 is usually too narrow, so it needn't be nearer the real one than the gap without."], "values": {"electron_mass_mₑ": 0.86, "electron_masses_by_direction_mₑ": {"at 20° from [101]": 0.32, "along b": 2.5, "at 27° from c": "over 50"}, "electron_mass_within_layers_mₑ": 1.9, "electron_density_of_states_mass_mₑ": 3.0, "effective_density_of_conduction_states_at_300_K_per_cm3": 1.3e+20, "conduction_bottom_at": "zone-boundary point k = (0, 0, 0.5)", "distance_to_the_next_conduction_band_eV": 2.45, "hole_mass_mₑ": 1.5, "hole_masses_by_direction_mₑ": {"at 18° from [101]": 0.66, "along b": 2.2, "at 25° from c": 12}, "hole_mass_within_layers_mₑ": 2.6, "hole_density_of_states_mass_mₑ": 2.3, "effective_density_of_valence_states_at_300_K_per_cm3": 9e+19, "valence_top_at": "Γ", "distance_to_the_next_valence_band_eV": 0.19}, "structure": {"cell": {"a": 16.185, "b": 5.334, "c": 6.074, "beta": 104.91}, "sites": [["Fr", "2a", 0, 0, 0], ["H", "4i", 0.1675, 0, 0.4891], ["H", "4i", 0.1922, 0, 0.4006], ["I", "2d", 0, 0.5, 0.5], ["I", "4i", 0.3427, 0, 0.124]], "relaxed_in": "r²SCAN+rVV10", "starting_structure": "a guess, made by putting other elements into another crystal's structure, with its cell estimated from like compounds, by learned potentials and a fit to DFT's volumes"}, "ground_state": {"method": "r²SCAN+rVV10", "program": "dft", "energy_above_hull_meV_per_atom": 32, "magnetic_order": "none"}, "notes_on_the_results": {"notes": ["Electrons, whose edge lies at the zone-boundary point k = (0, 0, 0.5): 0.32 mₑ at 20° from [101], 2.48 along b and 380 at 27° from c, with a harmonic mean of 0.86. Within the layers the mass runs from 1.55 mₑ along c to 2.48 along b, with a harmonic mean of 1.91. Their density-of-states mass, with all bands and valleys, is 3.00 mₑ. At the edge's own wavevector, the next band lies 3.43 eV higher. Among the states within 0.1 eV of the edge, that vertical distance falls to about 2.45 eV."]}, "run_times": {"this_property": ["r²SCAN+rVV10 single point with band energies (8 atoms, 36 k-points, bands at 58 k-points): 39 s on 4 vCPUs (Intel Xeon).", "r²SCAN+rVV10 single point with band energies, 5 runs (8 atoms, 36 k-points): from 14 s (bands at 109 k-points) to 26 s (bands at 320 k-points) on 16 vCPUs (Intel Xeon), summing to 1.9 min.", "BoltzTraP2, band interpolation and Boltzmann transport (8 atoms, 4 bands, 682 irreducible k-points): 25 s on 4 vCPUs (Intel Xeon).", "Together these used 34 vCPU-minutes."]}}